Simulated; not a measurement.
{"material": "R-3m CaCN₂(01-12) on Fm-3m PbTe(110)", "family": "junctions of semiconductors and insulators", "design": {"substrate": "PbTe", "film": "CaCN2", "fit": 1}, "method": "One abrupt interface between two stoichiometric slabs in vacuum, at 0 K, with the film strained to the substrate. Indices are on the axes of each space group's standard setting. Each crystal was relaxed beforehand in r²SCAN+rVV10 in VASP. The learned potential PET-MAD ranked its faces and endings, and with D3 chose the arrangement, and but for magnetic metals and some other magnets set the film's thinning and inner displacements and each slab's far face, which DFT holds as they are. r²SCAN+rVV10 in our DFT code (PAW, 480 eV, dipole correction) relaxed up to 6 Å on each side of the interface, and the same atoms of each slab alone, for up to three pairs of endings. The values are those of the pair with the highest work of separation less the cost of its two cuts, which is the potential's less what the bare slabs gain in DFT. Band edges are those of the unstrained bulk crystals in HSE06, plus any spin–orbit shift, lined up by the atoms' potentials in each slab's middle, and followed to the interface along any field there. The spin–orbit shifts of PbTe are HSE06's own, on that build. They're how far the whole zone's edges move, against the mean potential, when the coupling is turned on.", "check_against_measurements": {"summary": "The valence offsets were compared with published measurements on 103 pairs, whatever face was measured, and the conduction offsets on 40, many of them derived from measured gaps. They were 0.91 and 0.93 eV off (root mean square). Half of the valence offsets were within 0.38 eV, but 19 missed by over 1 eV, and the worst by 3.9 eV. Sorted afterwards, those with a face that is said to be made neutral by a partly filled plane, or with a warning of a field, did no better than predicting no change, and those with a gap of over 6 eV were about 1.2 eV off. The work and the dipole are unchecked. About a fifth of the library was added after this comparison: most of its magnets, ordered alloys and semimetals, every crystal of over 24 atoms, and those with Pr, Nd or a noble gas.", "properties": {"valence offset": {"bar": "missed, with a mean error in a change of 0.92 eV, against a bar of 0.35 and 1.76 for predicting no change", "least_change_taken_as_resolved": "0.95 eV"}, "conduction offset": {"bar": "missed, with a mean error in a change of 0.70 eV, against a bar of 0.35 and 1.42 for predicting no change", "least_change_taken_as_resolved": "0.95 eV"}}}, "known_limit": "Our DFT code often warns that a k-mesh, which is shifted off Γ, lacks the crystal's symmetry. For 107 bulk crystals with that warning, the HSE06 gaps were within 0.1 eV of VASP's. Its effect on the slabs is untested.", "warnings": ["Nothing tests how far the two crystals would react in time, or whether this interface could be grown. Other faces, endings or oxygen contents can give very different values."], "caution": "Some of these results are doubtful; see the notes after them.", "substrate": {"formula": "PbTe", "space_group": "Fm-3m", "lattice_lengths_A": [6.508, 6.508, 6.508], "face": "(110)", "cells_in_the_ending": 1, "outer_planes_before_relaxing": "PbTe, PbTe at 2.3 Å", "on_the_relaxed_bare_face": "each element's outermost atom lies at a depth of 0.0 Å for Te and 0.2 Å for Pb", "hse06_gap_eV": 0.2, "r2scan_rvv10_gap_without_spin_orbit_coupling_eV": 1.03, "spin_orbit_coupling_included": true, "bare_ionisation_energy_eV": 4.72, "bare_electron_affinity_eV": 4.52}, "film": {"formula": "CaCN2", "space_group": "R-3m", "lattice_lengths_A": [3.667, 3.667, 14.834], "face": "(01-12)", "cells_in_the_ending": 1, "outer_planes_before_relaxing": "N, CaC at 0.5 Å, N at 1.0 Å, N at 2.9 Å", "on_the_relaxed_bare_face": "each element's outermost atom lies at a depth of 0.0 Å for N, 0.4 Å for C and 0.4 Å for Ca", "note": "The lattice lengths are the unstrained crystal's, and the bare levels the strained film's.", "hse06_gap_eV": 4.85, "r2scan_rvv10_gap_without_spin_orbit_coupling_eV": 3.92, "spin_orbit_coupling_included": false, "bare_ionisation_energy_eV": 5.4, "bare_electron_affinity_eV": 0.55}, "fit": "3 cells of CaCN₂(01-12) on 2 of PbTe(110), with [20-2-1] along [001], in 59.9 Å² and 124 atoms; the film is strained by +2.5% and −1.2% in the plane and +0.2% along its normal", "values": {"valence_offset_eV": -1.26, "conduction_offset_eV": 3.39, "work_of_separation_J_per_m2": 0.42, "shortest_distance_across_A": 2.6, "interface_dipole_eV": -0.58, "alignment": "straddling (type I), with the lower conduction edge in PbTe and the higher valence edge in PbTe"}, "standard_errors": {}, "definitions": {"valence_offset_eV": "The film's valence edge less the substrate's.", "conduction_offset_eV": "The film's conduction edge less the substrate's.", "work_of_separation_J_per_m2": "The energy to part the interface into two relaxed slabs, with the film still strained.", "shortest_distance_across_A": "The shortest distance between an atom of the substrate and one of the film.", "interface_dipole_eV": "How far joining raises the film's levels against the substrate's, from where a common vacuum level puts them."}, "search": ["the learned potential PET-MAD, with D3's dispersion, relaxed 32 placings, and has a work of separation of 0.47 J/m² for this one", "PbTe ends, before relaxing and in one cell of its face, in PbTe, PbTe at 2.3 Å", "CaCN₂ ends, before relaxing and in one cell of its face, in N, CaC at 0.5 Å, N at 1.0 Å, N at 2.9 Å"], "other_endings": [], "bonding": "shortest distance across 2.60 Å (N–Pb, the film's atom first); contacts within 1.17 times their covalent radii and 0.7 Å of both atoms' shortest: Ca–Te 3.3 per nm² at 3.29–3.38 Å", "structure": {"cell_A": [[0.0, 6.508, 0.0], [-9.203, 0.0, 0.0], [0.0, 0.0, 56.0]], "symbols": "Pb Te Pb Te Pb Te Pb Te Pb Te Pb Te Pb Te Pb Te Pb Te Pb Te Pb Te Pb Te Pb Te Pb Te Pb Te Pb Te Pb Te Pb Te Pb Te Pb Te N Ca C N N Ca C N N Ca C N N Ca C N N Ca C N N Ca C N N Ca C N N Ca C N N Ca C N N Ca C N N Ca C N N Ca C N N Ca C N N Ca C N N Ca C N N Ca C N N Ca C N N Ca C N N Ca C N N Ca C N N Ca C N", "substrate_atoms": 40, "positions_from_the_learned_potential_A": [[-2.3, 3.42, 7.3], [-2.3, 6.44, 7.12], [-4.6, 6.51, 9.23], [-4.6, 3.23, 9.35], [-2.3, 3.25, 11.76], [-2.3, 6.51, 11.76], [-4.6, 6.51, 14.06], [-4.6, 3.25, 14.06], [-2.3, 3.25, 16.36], [-2.3, 0.0, 16.36], [-4.6, 0.0, 18.66], [-4.6, 3.25, 18.66], [-2.3, 3.25, 20.96], [-2.3, 6.51, 20.96], [-4.6, 0.0, 23.27], [-4.6, 3.25, 23.27], [-2.32, 3.28, 25.72], [-2.26, 0.02, 25.65], [-4.54, 0.37, 27.86], [-4.55, 3.44, 27.88], [-6.9, 3.42, 7.3], [-6.9, 6.44, 7.12], [-0.0, 6.51, 9.23], [-0.0, 3.23, 9.35], [-6.9, 3.25, 11.76], [-6.9, 6.51, 11.76], [0.0, 6.51, 14.06], [0.0, 3.25, 14.06], [-6.9, 3.25, 16.36], [-6.9, 0.0, 16.36], [0.0, 0.0, 18.66], [0.0, 3.25, 18.66], [-6.9, 3.25, 20.96], [-6.9, 6.51, 20.96], [0.0, 0.0, 23.27], [0.0, 3.25, 23.27], [-6.87, 3.26, 25.74], [-6.99, 6.5, 25.67], [-0.09, 6.16, 27.8], [-0.01, 3.15, 27.76], [-1.1, 5.05, 48.88], [-7.94, 5.14, 48.43], [-1.76, 4.11, 48.5], [-8.58, 0.98, 48.1], [-8.06, 4.96, 46.04], [-8.71, 0.79, 45.61], [-8.71, 4.04, 45.57], [-3.23, 5.29, 45.1], [-8.93, 0.5, 43.16], [-0.34, 2.81, 42.66], [-0.34, 6.07, 42.66], [-0.96, 5.12, 42.17], [-0.55, 2.6, 40.23], [-1.16, 4.91, 39.74], [-7.3, 5.99, 39.74], [-1.78, 0.71, 39.24], [-1.37, 4.69, 37.31], [-8.12, 4.83, 36.81], [-1.99, 3.74, 36.81], [-8.73, 0.63, 36.32], [-8.3, 4.55, 34.35], [-8.96, 0.38, 33.89], [-8.96, 3.63, 33.88], [-3.46, 4.86, 33.35], [-9.06, 0.21, 31.34], [-0.48, 2.57, 30.99], [-0.59, 5.78, 31.0], [-1.3, 4.86, 30.64], [-4.17, 0.71, 48.88], [-1.8, 0.8, 48.43], [-4.83, 6.28, 48.5], [-2.44, 3.15, 48.1], [-1.93, 0.62, 46.04], [-2.58, 2.96, 45.61], [-2.58, 6.21, 45.57], [-6.3, 0.95, 45.1], [-2.8, 2.67, 43.16], [-3.41, 4.98, 42.66], [-3.41, 1.73, 42.66], [-4.02, 0.78, 42.17], [-3.62, 4.76, 40.23], [-4.23, 0.57, 39.74], [-1.16, 1.65, 39.74], [-4.85, 2.88, 39.24], [-4.44, 0.35, 37.31], [-1.98, 0.49, 36.81], [-5.05, 5.91, 36.81], [-2.6, 2.8, 36.32], [-2.17, 0.19, 34.34], [-2.8, 2.53, 33.88], [-2.81, 5.78, 33.84], [-6.53, 0.53, 33.5], [-2.96, 2.22, 31.33], [-3.65, 4.58, 30.95], [-3.61, 1.31, 30.83], [-4.28, 0.4, 30.34], [-7.23, 2.88, 48.88], [-4.87, 2.97, 48.43], [-7.9, 1.94, 48.5], [-5.51, 5.32, 48.1], [-4.99, 2.79, 46.04], [-5.64, 5.13, 45.61], [-5.65, 1.87, 45.57], [-0.16, 3.12, 45.1], [-5.87, 4.84, 43.16], [-6.48, 0.64, 42.66], [-6.48, 3.9, 42.66], [-7.09, 2.95, 42.17], [-6.69, 0.43, 40.23], [-7.3, 2.74, 39.74], [-4.23, 3.82, 39.74], [-7.91, 5.05, 39.24], [-7.51, 2.52, 37.31], [-5.05, 2.66, 36.81], [-8.12, 1.58, 36.81], [-5.67, 4.97, 36.32], [-5.21, 2.4, 34.37], [-5.87, 4.71, 33.9], [-5.87, 1.46, 33.94], [-0.42, 2.71, 33.4], [-6.02, 4.58, 31.43], [-6.65, 0.37, 31.16], [-6.67, 3.59, 31.08], [-7.31, 2.6, 30.77]], "relaxed_positions_A": [[-2.3, 3.42, 7.3], [-2.3, 6.44, 7.12], [-4.6, 6.51, 9.23], [-4.6, 3.23, 9.35], [-2.3, 3.25, 11.76], [-2.3, 6.51, 11.76], [-4.6, 6.51, 14.06], [-4.6, 3.25, 14.06], [-2.3, 3.25, 16.36], [-2.3, 0.0, 16.36], [-4.6, 0.0, 18.66], [-4.6, 3.25, 18.66], [-2.3, 3.25, 20.96], [-2.3, 6.51, 20.96], [-4.6, 0.0, 23.27], [-4.6, 3.25, 23.27], [-2.32, 3.27, 25.69], [-2.26, 0.01, 25.64], [-4.55, 0.33, 27.79], [-4.56, 3.39, 27.89], [-6.9, 3.42, 7.3], [-6.9, 6.44, 7.12], [-0.0, 6.51, 9.23], [-0.0, 3.23, 9.35], [-6.9, 3.25, 11.76], [-6.9, 6.51, 11.76], [0.0, 6.51, 14.06], [0.0, 3.25, 14.06], [-6.9, 3.25, 16.36], [-6.9, 0.0, 16.36], [0.0, 0.0, 18.66], [0.0, 3.25, 18.66], [-6.9, 3.25, 20.96], [-6.9, 6.51, 20.96], [0.0, 0.0, 23.27], [0.0, 3.25, 23.27], [-6.88, 3.25, 25.68], [-6.98, 6.49, 25.66], [-0.05, 6.18, 27.75], [-0.0, 3.14, 27.76], [-1.1, 5.05, 48.81], [-7.94, 5.14, 48.36], [-1.77, 4.1, 48.43], [-8.58, 0.98, 48.03], [-8.07, 4.96, 45.97], [-8.71, 0.79, 45.54], [-8.72, 4.04, 45.5], [-3.23, 5.28, 45.03], [-8.94, 0.5, 43.09], [-0.35, 2.81, 42.59], [-0.35, 6.06, 42.59], [-0.96, 5.12, 42.1], [-0.56, 2.59, 40.16], [-1.17, 4.9, 39.67], [-7.3, 5.99, 39.67], [-1.78, 0.71, 39.17], [-1.38, 4.69, 37.24], [-8.12, 4.83, 36.74], [-1.99, 3.74, 36.74], [-8.74, 0.63, 36.25], [-8.3, 4.55, 34.31], [-8.96, 0.37, 33.82], [-8.96, 3.62, 33.86], [-3.47, 4.85, 33.34], [-9.04, 0.22, 31.33], [-0.48, 2.58, 30.96], [-0.58, 5.78, 31.03], [-1.3, 4.85, 30.73], [-4.17, 0.71, 48.81], [-1.8, 0.8, 48.36], [-4.83, 6.27, 48.43], [-2.44, 3.15, 48.03], [-1.93, 0.62, 45.97], [-2.58, 2.95, 45.54], [-2.58, 6.21, 45.5], [-6.3, 0.94, 45.03], [-2.8, 2.67, 43.09], [-3.41, 4.98, 42.59], [-3.42, 1.73, 42.59], [-4.03, 0.78, 42.1], [-3.62, 4.76, 40.16], [-4.23, 0.56, 39.67], [-1.17, 1.65, 39.67], [-4.85, 2.87, 39.17], [-4.44, 0.35, 37.24], [-1.99, 0.49, 36.74], [-5.06, 5.91, 36.74], [-2.6, 2.8, 36.25], [-2.17, 0.19, 34.31], [-2.81, 2.53, 33.82], [-2.82, 5.77, 33.82], [-6.53, 0.52, 33.45], [-2.95, 2.24, 31.36], [-3.64, 4.59, 30.91], [-3.59, 1.33, 30.86], [-4.25, 0.4, 30.37], [-7.24, 2.88, 48.81], [-4.87, 2.97, 48.36], [-7.9, 1.93, 48.43], [-5.51, 5.32, 48.03], [-5.0, 2.79, 45.97], [-5.65, 5.12, 45.54], [-5.65, 1.87, 45.5], [-0.17, 3.11, 45.03], [-5.87, 4.84, 43.09], [-6.48, 0.64, 42.59], [-6.48, 3.9, 42.59], [-7.1, 2.95, 42.1], [-6.69, 0.42, 40.16], [-7.3, 2.73, 39.67], [-4.24, 3.82, 39.67], [-7.92, 5.04, 39.17], [-7.51, 2.52, 37.24], [-5.06, 2.66, 36.74], [-8.12, 1.57, 36.74], [-5.67, 4.97, 36.25], [-5.21, 2.4, 34.32], [-5.88, 4.71, 33.84], [-5.87, 1.46, 33.89], [-0.42, 2.69, 33.39], [-6.02, 4.62, 31.4], [-6.64, 0.4, 31.08], [-6.67, 3.61, 31.11], [-7.31, 2.62, 30.85]], "largest_force_eV_per_A": 0.014}, "notes_on_the_results": {"warnings": ["Spin–orbit coupling may close or invert PbTe's gap, so its edges may be out by a few tenths of an eV.", "The comparison with measurements had no search of the whole zone, and took every spin–orbit shift from r²SCAN, so it doesn't test how the edges of PbTe are found here."]}, "run_times": ["structure search with the learned potential PET-MAD and D3 (124 atoms): 360 s on 16 vCPUs (Intel Xeon).", "r²SCAN+rVV10 potentials and edges of a bulk crystal in our DFT code, 2 runs (2 to 4 atoms): 5 to 8 s each on 16 vCPUs (AMD EPYC, Intel Xeon).", "HSE06 band edges of a bulk crystal in our DFT code, 2 runs (2 to 4 atoms): 7 to 8 s each on 16 vCPUs (AMD EPYC, Intel Xeon).", "r²SCAN+rVV10 relaxation of a slab in our DFT code, 3 runs (40 to 124 atoms): 33 to 720 s each on 16 vCPUs (AMD EPYC).", "r²SCAN+rVV10 single point of a slab in our DFT code, 3 runs (40 to 124 atoms): 24 to 160 s each on 16 vCPUs (AMD EPYC).", "HSE06 band edges of PbTe, at listed points and over the zone, in our DFT code (2 atoms): 8 s on 16 vCPUs (AMD EPYC).", "HSE06 band edges of PbTe over the zone, without and with spin–orbit coupling, each started from r²SCAN, in our DFT code (2 atoms): 23 s on 16 vCPUs (Intel Xeon).", "HSE06 band edges of CaCN₂, at listed points and over the zone, in our DFT code (4 atoms): 11 s on 16 vCPUs (Intel Xeon)."]}